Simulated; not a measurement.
{"property": "local vibrational modes of a defect", "host": "silicon", "formula": "Si", "defect": "Al on a site of Si paired with an interstitial C", "symbol": "Al_Si–C_i", "charge": "0", "space_group_of_the_host": "Fd-3m", "series": ["Local modes of an interstitial C paired with another defect, in silicon", "Local modes of Al_Si–C_i in silicon, by charge", "Local modes of Al_Si–C_i(0) across hosts"], "method": "Every value is calculated by DFT, and not measured, in the plane-wave PAW program VASP 6.6.1, and is in the meta-GGA r²SCAN unless it's under another method's name. The cell has 216 sites, on the lattice of r²SCAN in our DFT code, with one mean-value k-point, a cutoff of 500 eV and the PAW files Al, C_GW_new and Si. Each run began with a rough one in PBEsol. The form and spin that it starts from were the lowest at this charge in HSE06, in a search of many sites, shapes and spins in our DFT code, on an earlier build, in which this charge is stable for some Fermi levels. That leaves out states whose carrier spreads into the host's bands. Such a search misses a lower form in about 4% of cases. r²SCAN relaxed that start, and moved each light atom (C#1 and Al#2) by ±0.02 Å along three axes. The other force constants began as the perfect supercell's in r²SCAN, with guessed springs for new bonds. Those that a local mode needs were then calculated, by further moves along it, until at least 95% of it lay along calculated moves. That analysis is by our own code. To compare methods, r²SCAN, the screened hybrid HSE06 and the GGAs PBEsol and RPBE were each set to relax the defect in a cell of 64 sites with one k-point, and to move it there along the highest of those modes, up to three (only the highest of a degenerate set), allowing for a small change in their shape. All keep that one lattice. Each method's own would change its values. There is no dispersion term, spin–orbit coupling, temperature or zero-point expansion of the lattice.", "lab_check": "For modes of heavier atoms, r²SCAN passed a check against 45 measured lines in semiconductors, with none in an oxide. It found no mode for one. Its harmonic values of the rest were 2.0% off on average and 9% at worst, and its changes between defects in one host were 8% off, with the right sign in 269 of the 270 that were over 3%. HSE06 was about 2% off, and PBEsol and RPBE 3 to 4% too low. Over both H and heavier atoms, 45 isotope shifts were 4.6% off. Most of the measured lines were read in abstracts, reviews and tables, and no mode in a gap of the host's bands was among them.", "known_error": "In four defects in silicon, a 2×2×2 k-mesh changed the local modes in this cell by at most 1.3%. But it changed the two of H beside Pt by 6% and 25%, and H beside Ag didn't converge on it, so a defect with a deep level and a soft bond can be much further off. Harder PAW files at 950 eV changed 115 defects' modes by 0.5% on average and 7% at most. Moving every atom changed three defects' by at most 0.2%. A mode near a band's edge can count as local in one cell and not in another, and one can be missed if it's weakly localised, above all in a gap, or if it lies mostly on a displaced neighbour. Under 1,000 cm⁻¹ HSE06's values, which come from its forces, are now and then rough. ", "definitions": "A local mode here lies outside the perfect crystal's phonon bands (over 1% above their top, or in a gap and 2.5% clear of them), and has at least 30% of its kinetic energy on the light atoms and their neighbours. The defect's other atoms may have modes of their own, which are given apart, and only where they were calculated and lie over 2% above the bands. The point group is that of the atoms within about 3 Å of the defect, to 0.05 Å. Modes that it makes degenerate are given as one, at their mean, since the cell's shape and its k-points can split them, and can lower the point group too. Wavenumbers are harmonic unless they're called anharmonic, and are for each element's commonest isotope. Whether a mode shows in infrared absorption or Raman scattering isn't calculated. A light atom's force constants and own wavenumbers are with every other atom held, along its three principal axes, and aren't lines of a spectrum. Its quartiles are those of the wavenumbers among which its kinetic energy along that axis is shared once all atoms move. Inside the host's bands these are rough, since they rest mostly on the perfect crystal's force constants, and are no sharp lines. A small v is a vacancy.", "structure_in_r²SCAN": {"shape": "One C lies between the sites, with 2 Si at 1.81 Å and 1 Al at 1.88 Å. One Al lies 0.72 Å from a 4-fold site of Si, with 1 C at 1.88 Å and 4 Si at 2.35 to 2.92 Å. Those two atoms are 1.88 Å apart.", "point_group": "C2v", "atoms_Å": {"C#1": "0.000 0.000 0.000", "Al#2": "0.000 -0.002 1.877", "Si#3": "-1.243 1.238 -0.456", "Si#4": "1.238 -1.243 -0.456", "Si#5": "1.538 1.537 2.754", "Si#6": "-1.543 -1.543 2.752"}, "largest_force_left_eV/Å": 0.005}, "electrons_in_r²SCAN": {"net_spin_μB": 1, "moments_in_the_atoms'_spheres_μB": {"C#1": 0.34}, "least_gap_within_one_spin_at_the_k_point_eV": 0.83, "energies_of_other_net_spins_above_it_unrelaxed_with_64_sites_and_one_k_point_eV": {"3 μB": 1.24}}, "top_of_the_host's_phonon_bands_in_r²SCAN": "519 cm⁻¹, from the force constants of a perfect cell of 216 sites.", "local_modes": [{"r²SCAN_wavenumber_cm⁻¹": 954, "degeneracy": 1, "lies": "84% above the host's phonon bands", "shares_of_its_kinetic_energy": {"C#1": 0.83, "Si#3": 0.09, "Si#4": 0.09}, "moves_for_a_longest_of_1": {"C#1": "0.71 -0.71 0.00", "Si#3": "-0.15 0.14 -0.05", "Si#4": "-0.14 0.15 0.05"}, "changes_of_bonds_with_those_moves": {"C#1–Si#4": -1.18, "C#1–Si#3": 1.18, "Al#2–Si#4": -0.16, "Al#2–Si#3": 0.16}, "direction_of_C#1's_move": "0° from a ⟨110⟩ direction", "isotopes_in_r²SCAN": [{"change": "¹³C in place of ¹²C at C#1", "wavenumber_cm⁻¹": 923, "shift_cm⁻¹": -30.9}], "by_method_with_64_sites_and_one_k_point_cm⁻¹": {"r²SCAN": 968, "HSE06": 970, "PBEsol": 973, "RPBE": 963}, "methods'_range_as_%_of_their_mean": 1.0}, {"r²SCAN_wavenumber_cm⁻¹": 766, "degeneracy": 1, "lies": "48% above the host's phonon bands", "motion": "It's shared by C#1 and Al#2.", "shares_of_its_kinetic_energy": {"C#1": 0.71, "Al#2": 0.27}, "moves_for_a_longest_of_1": {"C#1": "0.00 0.00 -1.00", "Al#2": "0.00 0.00 0.41", "Si#3": "0.05 -0.05 0.03", "Si#4": "-0.05 0.05 0.03"}, "changes_of_bonds_with_those_moves": {"C#1–Si#4": -0.33, "C#1–Si#3": -0.33, "C#1–Al#2": 1.41, "Al#2–Si#5": -0.17, "Al#2–Si#6": -0.17, "Al#2–Si#4": 0.26, "Al#2–Si#3": 0.26}, "direction_of_C#1's_move": "0° from a ⟨100⟩ direction", "isotopes_in_r²SCAN": [{"change": "¹³C in place of ¹²C at C#1", "wavenumber_cm⁻¹": 745, "shift_cm⁻¹": -21.2}], "by_method_with_64_sites_and_one_k_point_cm⁻¹": {"r²SCAN": 758, "HSE06": 756, "PBEsol": 724, "RPBE": 726}, "methods'_range_as_%_of_their_mean": 4.5}, {"r²SCAN_wavenumber_cm⁻¹": 534, "degeneracy": 1, "lies": "3% above the host's phonon bands", "shares_of_its_kinetic_energy": {"Al#2": 0.4, "Si#6": 0.22, "Si#5": 0.22}, "moves_for_a_longest_of_1": {"C#1": "0.06 0.06 -0.01", "Al#2": "-0.71 -0.71 -0.01", "Si#3": "-0.04 -0.05 0.01", "Si#4": "-0.05 -0.04 0.01", "Si#5": "0.52 0.52 -0.01", "Si#6": "0.52 0.52 0.04"}, "changes_of_bonds_with_those_moves": {"Al#2–Si#5": 1.6, "Al#2–Si#6": -1.59}, "direction_of_Al#2's_move": "0° from a ⟨110⟩ direction", "by_method_with_64_sites_and_one_k_point_cm⁻¹": {"r²SCAN": 538, "HSE06": 539, "PBEsol": 517, "RPBE": 526}, "methods'_range_as_%_of_their_mean": 4.2}], "light_atoms_in_r²SCAN": [{"atom": "C#1", "neighbours_Å": {"Si#4": 1.813, "Si#3": 1.813, "Al#2": 1.877}, "principal_axes": [{"axis": "0.71 -0.71 0.00", "force_constant_eV/Å²": 33.5, "own_wavenumber_cm⁻¹": 872, "quartiles_cm⁻¹": [950, 950, 950]}, {"axis": "0.00 0.00 1.00", "force_constant_eV/Å²": 19.1, "own_wavenumber_cm⁻¹": 657, "quartiles_cm⁻¹": [330, 770, 770]}, {"axis": "0.71 0.71 0.00", "force_constant_eV/Å²": 3.16, "own_wavenumber_cm⁻¹": 268, "quartiles_cm⁻¹": [270, 270, 270]}]}, {"atom": "Al#2", "neighbours_Å": {"C#1": 1.877, "Si#5": 2.347, "Si#6": 2.349, "Si#4": 2.918, "Si#3": 2.92}, "principal_axes": [{"axis": "0.01 0.01 1.00", "force_constant_eV/Å²": 20.7, "own_wavenumber_cm⁻¹": 457, "quartiles_cm⁻¹": [140, 290, 770]}, {"axis": "0.71 0.71 -0.02", "force_constant_eV/Å²": 16.3, "own_wavenumber_cm⁻¹": 406, "quartiles_cm⁻¹": [120, 480, 530]}, {"axis": "0.71 -0.71 0.00", "force_constant_eV/Å²": 1.99, "own_wavenumber_cm⁻¹": 142, "quartiles_cm⁻¹": [90, 120, 160]}]}], "bonds_by_method_with_64_sites_and_one_k_point_Å": {"mean from C#1 to Si#4 and Si#3": {"r²SCAN": 1.809, "HSE06": 1.81, "PBEsol": 1.807, "RPBE": 1.813}, "Al#2–C#1": {"r²SCAN": 1.879, "HSE06": 1.88, "PBEsol": 1.89, "RPBE": 1.891}}, "host_crystal": {"primitive_cell_Å": ["0.0000 2.7221 -2.7221", "-2.7221 -2.7221 0.0000", "0.0000 2.7221 2.7221"], "supercell_matrices": {"216 sites": [[-3, -6, -3], [-3, 0, 3], [-3, 0, -3]], "64 sites": [[-2, -4, -2], [-2, 0, 2], [-2, 0, -2]]}}, "run_times": ["r²SCAN relaxation, force constants and local modes, in VASP, in the main cell (217 atoms): 10,935 s on 32 vCPUs (AMD EPYC).", "r²SCAN relaxation and displacements, in VASP, in the small cell (65 atoms): 779 s on 16 vCPUs (AMD EPYC).", "HSE06 relaxation and displacements, in VASP, in the small cell (65 atoms): 852 s on 32 vCPUs (AMD EPYC).", "PBEsol relaxation and displacements, in VASP, in the small cell (65 atoms): 263 s on 16 vCPUs (AMD EPYC).", "RPBE relaxation and displacements, in VASP, in the small cell (65 atoms): 266 s on 16 vCPUs (AMD EPYC).", "r²SCAN single point at another spin, in VASP, in the small cell (65 atoms): 94 s on 16 vCPUs (AMD EPYC)."]}